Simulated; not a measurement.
{"title": "Ordered monolayers of R–SH (R = octyl) on bare Ru(10-10)", "method": "Plane-wave PAW DFT in VASP 6.6.1, at 0 K with no vibrations. rev-vdW-DF2 relaxed the structures, and r²SCAN+rVV10, optB88-vdW and BEEF-vdW are single points on those. The three vdW-DFs use VASP's recommended PAW datasets at 500 eV, and r²SCAN+rVV10 harder ones at 600 eV. The single points have real-space projectors, a dipole correction and on a metal a finer mesh of k-points than the relaxations. Smearing is Gaussian, of 0.15 eV on a metal and otherwise 0.03, and energies are extrapolated to none. At each density, rigid molecules with extended chains were packed from random starts, the learned potential PET-MAD-S with D3 relaxed and varied the best of those, and DFT relaxed the lowest few. The free molecule is the lowest of up to four conformers, with its chain extended.", "known_errors": "This kind of calculation missed our marks against measured monolayers, each of which was compared at its measured density, or else at the one with the lowest energy per molecule. For 33 layers the change of work function was off by 0.5 to 0.6 eV (69 to 87%, by the functional), mostly too negative, which is about as poor as guessing one value. Only 8 of those were measured from a clean face, and there rev-vdW-DF2 was off by 0.4 eV (56%). The tilts of 22 were off by 23° (109%), mostly too large. The thicknesses of 13 were off by 18%, and the densities of 18 by 19%, both mostly too small. The energies are unchecked. A second, harder search of 55 random layers found a packing over 0.1 eV lower for 3 of them, by up to 0.3 eV (16%). It moved their changes of work function, which depend strongly on the packing, by about 0.14 eV (12%) on average, and by up to 1.6 eV. Finer k-points moved 16 layers' energies by at most 0.02 eV (0.3% on average). The layer is a perfect crystal with at most three molecules in its cell, on a flat face. So small a cell can space the heads unevenly, which overstates a layer's crowding. A real layer has disordered chains, domains and pinholes, and may rebuild the face, as thiolates do on Cu, Ag and Au by binding adatoms. The search started from the stated form of the head, with acidic protons free to move, so another form may be lower. No barrier to forming the layer, or to its falling apart, was calculated. The energies leave out the entropy that a gas loses on binding, and any solvent, so they don't by themselves say which density forms. ", "face": {"name": "bare Ru(10-10)", "made": "The slab was cut from the bulk crystal, with 8 atomic layers. The lowest 4 are held at the bulk's places. It keeps the lattice constants of r²SCAN+rVV10, and was relaxed again in each layer's own cell.", "caveat": "In r²SCAN+rVV10 this slab is slightly lower with weak magnetic moments, which are probably an artefact of the functional. The values here are with no spin."}, "molecule": {"formula": "C₈H₁₈S", "smiles": "SCCCCCCCC", "R": "octyl"}, "equation": "R–SH → RS* + ½ H₂", "notation": "* marks what is on the face, and a negative energy is downhill from the clean face and the gas. A tilt is from the face's normal, and the thickness runs from the clean face's highest atom to each molecule's highest, both other than H, and is averaged over the cell's molecules. The change of work function is that of the vacuum level over the face, against that under the slab.", "layers": [{"molecules_per_nm²": 4.36, "area_per_molecule_Å²": 22.9, "molecules_in_the_cell": 1, "k_points": "9×9", "energy_of_the_equation_per_molecule_eV": {"rev-vdW-DF2": -3.0, "r²SCAN+rVV10": -3.14, "optB88-vdW": -3.22, "BEEF-vdW": -2.47}, "energy_per_area_in_rev-vdW-DF2_eV_per_nm²": -13.1, "change_of_work_function_eV": {"rev-vdW-DF2": -1.1, "r²SCAN+rVV10": -1.01, "optB88-vdW": -1.06, "BEEF-vdW": -0.92}, "work_function_of_the_clean_slab_eV": {"rev-vdW-DF2": 5.1, "r²SCAN+rVV10": 4.84, "optB88-vdW": 5.04, "BEEF-vdW": 4.96}, "tilt_of_each_tail_degrees": [42], "thickness_Å": 9.5, "gauche_bonds_within_the_cell's_tails": 0, "each_molecule's_bonds_to_the_face_Å": ["S–Ru 2.34, S–Ru 2.35"], "packings_relaxed_with_the_potential": 59, "DFT's_other_packings_above_it_eV_per_molecule": [0.19, 0.3]}, {"molecules_per_nm²": 3.49, "area_per_molecule_Å²": 28.7, "molecules_in_the_cell": 2, "k_points": "4×8", "energy_of_the_equation_per_molecule_eV": {"rev-vdW-DF2": -2.99, "r²SCAN+rVV10": -3.15, "optB88-vdW": -3.2, "BEEF-vdW": -2.43}, "energy_per_area_in_rev-vdW-DF2_eV_per_nm²": -10.4, "change_of_work_function_eV": {"rev-vdW-DF2": -0.92, "r²SCAN+rVV10": -0.84, "optB88-vdW": -0.89, "BEEF-vdW": -0.76}, "work_function_of_the_clean_slab_eV": {"rev-vdW-DF2": 5.04, "r²SCAN+rVV10": 4.83, "optB88-vdW": 5.04, "BEEF-vdW": 4.96}, "tilt_of_each_tail_degrees": [49, 59], "thickness_Å": 8.1, "gauche_bonds_within_the_cell's_tails": 0, "each_molecule's_bonds_to_the_face_Å": ["S–Ru 2.35, S–Ru 2.36", "S–Ru 2.34, S–Ru 2.36"], "packings_relaxed_with_the_potential": 80, "DFT's_other_packings_above_it_eV_per_molecule": [0.05, 0.18]}], "between_the_densities": {"molecules_per_nm²_with_the_lowest_energy_per_molecule": {"rev-vdW-DF2": 4.36, "r²SCAN+rVV10": 3.49, "optB88-vdW": 4.36, "BEEF-vdW": 4.36}, "one_density_is_within_0.05_eV_of_the_lowest_in_every_method": true, "energy_of_each_added_molecule_eV": {"from 3.49 to 4.36 per nm²": {"rev-vdW-DF2": -3.0, "r²SCAN+rVV10": -3.1, "optB88-vdW": -3.3, "BEEF-vdW": -2.6}}, "note": "An added molecule's energy is a small difference between two layers, which magnifies their errors several times."}, "structure_of_one_layer": {"molecules_per_nm²": 4.36, "cell_Å": [[-2.697, 4.252, 0.0], [-2.697, -4.252, 0.0], [0.0, 0.0, 36.0]], "atoms_Å": ["Ru -2.70 -3.19 1.00 held", "Ru -1.35 -1.06 1.78 held", "Ru -4.05 1.06 3.34 held", "Ru -2.70 3.19 4.11 held", "Ru -2.70 1.06 5.72", "Ru -4.05 -1.06 6.50", "Ru -1.36 1.02 8.03", "Ru -2.73 -1.08 8.77", "Ru -2.70 1.06 1.00 held", "Ru -4.05 -1.06 1.78 held", "Ru -1.35 1.06 3.34 held", "Ru -2.70 -1.06 4.11 held", "Ru -2.70 -3.19 5.73", "Ru -1.35 -1.06 6.45", "Ru -4.03 1.10 8.03", "Ru -2.67 3.21 8.77", "S -4.05 -0.99 10.71", "C -4.31 -2.54 11.68", "C -5.61 -2.42 12.46", "C -5.55 -1.44 13.63", "C -6.89 -1.27 14.33", "C -6.82 -0.39 15.58", "C -8.17 -0.18 16.26", "C -8.09 0.64 17.55", "C -9.45 0.83 18.21", "H -3.43 -2.65 12.34", "H -4.32 -3.38 10.97", "H -5.88 -3.43 12.84", "H -6.42 -2.14 11.76", "H -5.20 -0.45 13.27", "H -4.79 -1.79 14.36", "H -7.29 -2.26 14.62", "H -7.62 -0.85 13.62", "H -6.11 -0.84 16.30", "H -6.39 0.60 15.30", "H -8.87 0.32 15.55", "H -8.62 -1.17 16.48", "H -7.64 1.62 17.32", "H -7.40 0.14 18.25", "H -9.90 -0.14 18.49", "H -9.38 1.44 19.13", "H -10.16 1.34 17.53"]}, "run_times": ["rev-vdW-DF2 relaxation of a molecule in VASP, with the learned potential PET-MAD-S choosing the steps, 2 runs (27 atoms): 268 to 273 s each on 32 vCPUs (AMD EPYC).", "single points of a molecule in VASP, in rev-vdW-DF2, optB88-vdW, BEEF-vdW (27 atoms): 271 s on 32 vCPUs (AMD EPYC).", "single points of a molecule in VASP, in r²SCAN+rVV10 (27 atoms): 659 s on 32 vCPUs (AMD EPYC).", "rev-vdW-DF2 relaxation of a molecule in VASP, with the learned potential PET-MAD-S choosing the steps (2 atoms): 160 s on 8 vCPUs (AMD EPYC).", "single points of a molecule in VASP, in rev-vdW-DF2, optB88-vdW, BEEF-vdW (2 atoms): 206 s on 8 vCPUs (AMD EPYC).", "single points of a molecule in VASP, in r²SCAN+rVV10 (2 atoms): 183 s on 8 vCPUs (AMD EPYC).", "search over packings with the learned potential PET-MAD-S and D3 (42 atoms): 262 s on 16 vCPUs (AMD EPYC).", "rev-vdW-DF2 relaxation in VASP, with the learned potential PET-MAD-S choosing the steps, 9 runs (16 to 42 atoms): 628 to 3,150 s each on 16 vCPUs (AMD EPYC, Intel Xeon).", "single points in VASP, in rev-vdW-DF2, optB88-vdW, BEEF-vdW, 6 runs (16 to 42 atoms): 1,834 to 9,264 s each on 16 vCPUs (AMD EPYC).", "single points in VASP, in r²SCAN+rVV10, 4 runs (16 to 92 atoms): 2,346 to 7,014 s each on 32 vCPUs (AMD EPYC, Intel Xeon).", "single points in VASP, in rev-vdW-DF2, with spin (42 atoms): 1,182 s on 16 vCPUs (AMD EPYC).", "search over packings with the learned potential PET-MAD-S and D3 (92 atoms): 394 s on 32 vCPUs (Intel Xeon).", "rev-vdW-DF2 relaxation in VASP, with the learned potential PET-MAD-S choosing the steps, 3 runs (92 atoms): 2,447 to 4,072 s each on 32 vCPUs (AMD EPYC).", "single points in VASP, in rev-vdW-DF2, optB88-vdW, BEEF-vdW, 2 runs (92 atoms): 6,690 to 8,593 s each on 32 vCPUs (AMD EPYC).", "single points in VASP, in rev-vdW-DF2, with spin (92 atoms): 2,065 s on 32 vCPUs (AMD EPYC)."]}